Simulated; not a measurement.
{"series": "Wet etching by OH⁻, with 3 further water molecules: GeH₂(OH) bound to a chalcogen", "what_changes": "the group that leaves", "about": "These values are gathered from the members' own records, and the series may have further members that aren't given here. A pair of members is compared in the methods that have both. The methods disagree on it if two put it in opposite orders, each by more than any stated margin, and it's otherwise too close to tell if one is within that margin. Signs are counted likewise. A percentage is null where the mean size is within the margin. Agreement between methods doesn't show that they're right.", "quantities": [{"quantity": "the free-energy barrier at 25 °C, in kJ/mol, as the largest rise from the separate reactants, their complex or an intermediate", "methods_and_checks": ["Each cluster is a free molecule, whose name gives the bond that breaks after a dash, or as atoms 1 and 2 of its SMILES, and one step's rate isn't a film's etch rate. The functionals' values are def2-TZVPD single points by PySCF 2.15.1, in SMD water unless another continuum is named, on B3LYP-D4's structures, which a learned potential proposed, and with B3LYP-D4's vibrations. Any CCSD(T) is Psi4 1.11's DLPNO, with MP2's correction to the basis limit and ωB97M-V's solvation. The separate reactants are the cluster alone, and the etchant with its waters, each at 1 mol/L but for water, which is pure. Every method's barrier is along the path whose top is the lowest found by ωB97M-V, though it may start from a minimum beside that path, and every method's highest free energy is on that same path, which needn't be the lowest by the other methods. These calculations missed their check against measurements. ωB97M-V's barriers are 13 kJ/mol (17%) off on average for molecules in water, and order 49 of 53 clearly different pairs rightly, but its differences are about as far off as the measured ones are large. Against films' etch rates it's 27 kJ/mol (30%) off for Si, Ge and their compounds, and 44 (54%) too low for metals' oxides. It orders only 24 of 35 clear pairs of films rightly, and wrongly makes nitride faster than silica in dilute HF, and Ge slower than Si in H₂O₂.", "Water's own path also runs in such a bath, so a barrier above water's doesn't mean that this etchant slows the step."], "members": [{"member": "GeH₂(OH)–SGeH₃", "note": "Associative.", "ωB97M-V": 40.3, "PBE0-D3(BJ)": 48.6, "r²SCAN-D4": 43.8, "LC-ωPBE-D3(BJ)": 50.6, "ωB97M-V in C-PCM": 29.3}, {"member": "GeH₂(OH)–SeGeH₃", "note": "Direct.", "ωB97M-V": 41.5, "PBE0-D3(BJ)": 38.5, "r²SCAN-D4": 32.6, "LC-ωPBE-D3(BJ)": 46.5, "ωB97M-V in C-PCM": 30.4}, {"member": "GeH₂(OH)–TeGeH₃", "note": "Direct.", "ωB97M-V": 47.2, "PBE0-D3(BJ)": 47.8, "r²SCAN-D4": 41.9, "LC-ωPBE-D3(BJ)": 52.6, "ωB97M-V in C-PCM": 34.4}], "agreement": {"margin": 4.0, "all methods": {"on_each_member's_sign": {"agree": 3, "disagree": 0}, "on_each_pair's_order": {"agree": 0, "disagree": 0, "too_close_to_tell": 3}}, "PBE0-D3(BJ) against ωB97M-V": {"on_each_member's_sign": {"agree": 3, "disagree": 0}, "on_each_pair's_order": {"agree": 1, "disagree": 0, "too_close_to_tell": 2}, "mean_difference": 1.97, "mean_absolute_difference_as_percent_of_the_mean_size": 9.2, "mean_absolute_difference_in_changes_between_members_as_percent_of_their_mean_size": 163.8}, "r²SCAN-D4 against ωB97M-V": {"on_each_member's_sign": {"agree": 3, "disagree": 0}, "on_each_pair's_order": {"agree": 1, "disagree": 0, "too_close_to_tell": 2}, "mean_difference": -3.57, "mean_absolute_difference_as_percent_of_the_mean_size": 13.7, "mean_absolute_difference_in_changes_between_members_as_percent_of_their_mean_size": 179.7}, "LC-ωPBE-D3(BJ) against ωB97M-V": {"on_each_member's_sign": {"agree": 3, "disagree": 0}, "on_each_pair's_order": {"agree": 1, "disagree": 0, "too_close_to_tell": 2}, "mean_difference": 6.9, "mean_absolute_difference_as_percent_of_the_mean_size": 16.0, "mean_absolute_difference_in_changes_between_members_as_percent_of_their_mean_size": 76.8}, "ωB97M-V in C-PCM against ωB97M-V": {"on_each_member's_sign": {"agree": 3, "disagree": 0}, "on_each_pair's_order": {"agree": 1, "disagree": 0, "too_close_to_tell": 2}, "mean_difference": -11.6, "mean_absolute_difference_as_percent_of_the_mean_size": 27.1, "mean_absolute_difference_in_changes_between_members_as_percent_of_their_mean_size": 26.1}}}, {"quantity": "the path's highest free energy above the separate reactants at 25 °C, in kJ/mol", "methods_and_checks": ["Each cluster is a free molecule, whose name gives the bond that breaks after a dash, or as atoms 1 and 2 of its SMILES, and one step's rate isn't a film's etch rate. The functionals' values are def2-TZVPD single points by PySCF 2.15.1, in SMD water unless another continuum is named, on B3LYP-D4's structures, which a learned potential proposed, and with B3LYP-D4's vibrations. Any CCSD(T) is Psi4 1.11's DLPNO, with MP2's correction to the basis limit and ωB97M-V's solvation. The separate reactants are the cluster alone, and the etchant with its waters, each at 1 mol/L but for water, which is pure. Every method's barrier is along the path whose top is the lowest found by ωB97M-V, though it may start from a minimum beside that path, and every method's highest free energy is on that same path, which needn't be the lowest by the other methods. These calculations missed their check against measurements. ωB97M-V's barriers are 13 kJ/mol (17%) off on average for molecules in water, and order 49 of 53 clearly different pairs rightly, but its differences are about as far off as the measured ones are large. Against films' etch rates it's 27 kJ/mol (30%) off for Si, Ge and their compounds, and 44 (54%) too low for metals' oxides. It orders only 24 of 35 clear pairs of films rightly, and wrongly makes nitride faster than silica in dilute HF, and Ge slower than Si in H₂O₂.", "Water's own path also runs in such a bath, so a barrier above water's doesn't mean that this etchant slows the step."], "members": [{"member": "GeH₂(OH)–SGeH₃", "ωB97M-V": 40.3, "PBE0-D3(BJ)": 48.6, "r²SCAN-D4": 43.6, "LC-ωPBE-D3(BJ)": 50.6, "ωB97M-V in C-PCM": 29.3}, {"member": "GeH₂(OH)–SeGeH₃", "ωB97M-V": 41.5, "PBE0-D3(BJ)": 38.5, "r²SCAN-D4": 31.7, "LC-ωPBE-D3(BJ)": 46.5, "ωB97M-V in C-PCM": 30.4}, {"member": "GeH₂(OH)–TeGeH₃", "ωB97M-V": 47.2, "PBE0-D3(BJ)": 47.8, "r²SCAN-D4": 41.9, "LC-ωPBE-D3(BJ)": 52.6, "ωB97M-V in C-PCM": 34.4}], "agreement": {"margin": 4.0, "all methods": {"on_each_member's_sign": {"agree": 3, "disagree": 0}, "on_each_pair's_order": {"agree": 0, "disagree": 0, "too_close_to_tell": 3}}, "PBE0-D3(BJ) against ωB97M-V": {"on_each_member's_sign": {"agree": 3, "disagree": 0}, "on_each_pair's_order": {"agree": 1, "disagree": 0, "too_close_to_tell": 2}, "mean_difference": 1.97, "mean_absolute_difference_as_percent_of_the_mean_size": 9.2, "mean_absolute_difference_in_changes_between_members_as_percent_of_their_mean_size": 163.8}, "r²SCAN-D4 against ωB97M-V": {"on_each_member's_sign": {"agree": 3, "disagree": 0}, "on_each_pair's_order": {"agree": 1, "disagree": 0, "too_close_to_tell": 2}, "mean_difference": -3.93, "mean_absolute_difference_as_percent_of_the_mean_size": 14.3, "mean_absolute_difference_in_changes_between_members_as_percent_of_their_mean_size": 189.9}, "LC-ωPBE-D3(BJ) against ωB97M-V": {"on_each_member's_sign": {"agree": 3, "disagree": 0}, "on_each_pair's_order": {"agree": 1, "disagree": 0, "too_close_to_tell": 2}, "mean_difference": 6.9, "mean_absolute_difference_as_percent_of_the_mean_size": 16.0, "mean_absolute_difference_in_changes_between_members_as_percent_of_their_mean_size": 76.8}, "ωB97M-V in C-PCM against ωB97M-V": {"on_each_member's_sign": {"agree": 3, "disagree": 0}, "on_each_pair's_order": {"agree": 1, "disagree": 0, "too_close_to_tell": 2}, "mean_difference": -11.6, "mean_absolute_difference_as_percent_of_the_mean_size": 27.1, "mean_absolute_difference_in_changes_between_members_as_percent_of_their_mean_size": 26.1}}}]}